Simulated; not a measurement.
{"title": "Diffusion of Ru through TiSi, as an interstitial", "series": ["Guests in TiSi, between the sites", "Ru in silicides, between the sites"], "method": "Plane-wave PAW DFT in our DFT code, in a neutral periodic cell of the ideal crystal, of fixed size, at 0 K, with no zero-point energy or spin–orbit coupling. The learned potential PET-MAD-S 1.6 proposed starting structures, and gives none of the values. r²SCAN relaxed them with quicker settings: a 2×2×2 k-mesh, a smearing of 0.2 eV, coarser grids, larger cores for a host's late metals, and plane waves that fade out around 390 eV. r²SCAN's energies are single points at those structures, on a 6×6×5 mesh (interpolated from a coarser one) with that cutoff at 450 eV and a search for lower electronic and magnetic states, and are extrapolated from a smearing of 0.1 eV to none. PBEsol, RPBE and optB86b-vdW gave single points on the coarse mesh, with spin only where r²SCAN has moments and with those structures stretched to each one's own lattice, and take r²SCAN's correction for the mesh.", "search": "The potential found 11 forms and tried 46 paths between them. r²SCAN then made 15 relaxations, screened the saddles that could matter by single points, and made 5 climbing-image elastic bands, from bent starts. No saddle's vibrations were calculated. The search lets the guest push out a host atom that stays near, but adds no other defect to the ideal crystal. This is diffusion through the perfect lattice, while in a real film grain boundaries are often much faster.", "definitions": "The migration barrier is the highest saddle of the lowest path found on which the guest can travel without end, over the defect's lowest form. The highest saddle over the guest's own element is the solution energy plus the barrier. The guest comes from hexagonal close-packed Ru. A relaxation volume is by how much the defect would swell the crystal at a fixed shape (which the bulk modulus also assumes), and directions are on the conventional cell's three axes.", "known_errors": "Interstitials' barriers in compounds haven't been checked against measurements. In tests, a final mesh 1.6 times as dense moved 9 barriers by 0.01 eV on average (0.4% of their size, and 0.03 eV at most), and 21 vacancies' formation energies by 0.03 eV on average (1.4% of their size, and 0.13 eV at most). Cells of twice the size moved 14 barriers by 0.09 eV on average (3.0% of their size, and 0.39 eV at most), and 12 vacancies' formation energies by 0.07 eV on average (2.3% of their size, and 0.29 eV at most). VASP in our DFT code's place moved 7 barriers by 0.01 eV on average (0.3% of their size, and 0.02 eV at most), and 4 vacancies' formation energies by 0.01 eV on average (0.3% of their size, and 0.02 eV at most). The search can miss a lower path or form. Of 53 routes that a test searched again, twice as hard and with other potentials, 4 ended with a saddle or a resting form over 0.1 eV lower, and 2 with one that much higher, by up to 23% of the barrier. ", "host": {"name": "TiSi", "structure": "FeB type", "space_group": "Pnma (62)", "r²SCAN lattice constants, Å": [6.507, 3.631, 4.99], "r²SCAN bulk modulus, GPa": 155, "supercell": "96 sites, at least 11.91 Å from their images", "formation energy, eV per atom": {"r²SCAN": -0.81, "PBEsol": -0.85, "RPBE": -0.74, "optB86b-vdW": -0.77}, "r²SCAN mean Bader charges, e": {"Ti": 1.26, "Si": -1.26}, "r²SCAN chemical potentials, in eV from the pure elements'": {"Ti-rich": {"Ti": 0.0, "Si": -1.61}, "Si-rich": {"Ti": -1.61, "Si": 0.0}}}, "values": {"migration barrier, eV": {"r²SCAN": 1.24, "PBEsol": 1.17, "RPBE": 1.18, "optB86b-vdW": 1.13}, "solution energy, eV": {"r²SCAN": 3.42, "PBEsol": 3.49, "RPBE": 3.19, "optB86b-vdW": 3.41}, "highest saddle over the guest's own element, eV": {"r²SCAN": 4.66, "PBEsol": 4.66, "RPBE": 4.37, "optB86b-vdW": 4.54}, "directions": "That barrier is for travel along [0 1 0] or any equivalent.", "migration barrier in all three dimensions, eV": {"r²SCAN": 1.63, "PBEsol": 1.56, "RPBE": 1.5, "optB86b-vdW": 1.48}, "agreement": "r²SCAN, PBEsol, RPBE and optB86b-vdW put the migration barrier from 1.13 to 1.24 eV, a spread of 9% of r²SCAN's value."}, "rates": {"about": "Each is log₁₀ of a rate in s⁻¹, as ν exp(−E/kT) with that functional's energy. ν is 3.2 THz, the frequency in a sine-shaped well of the limiting hop's r²SCAN height, length and mass. That leaves out the entropy and the number of equivalent hops, which can add two or more decades, and an error of 0.1 eV is 0.75 decades at 400 °C.", "one interstitial's passages over the highest saddle": {"100 °C": {"r²SCAN": -4.3, "PBEsol": -3.3, "RPBE": -3.4, "optB86b-vdW": -2.7}, "400 °C": {"r²SCAN": 3.2, "PBEsol": 3.7, "RPBE": 3.7, "optB86b-vdW": 4.1}, "800 °C": {"r²SCAN": 6.7, "PBEsol": 7.0, "RPBE": 7.0, "optB86b-vdW": 7.2}}}, "the lowest form, in r²SCAN": {"form": "The guest lies off the sites, 1.99 Å from the nearest.", "guest's nearest atoms' distances, Å": {"Si": [2.32, 2.42, 2.45, 2.45], "Ti": [2.35, 2.35, 2.35, 2.41]}, "guest's Bader charge, e": -1.49, "guest's Bader volume, Å³": 17.6, "guest's moment, μB": 0.0, "relaxation volume, Å³": 22.8, "atoms around the guest (x y z from it, Å)": "Si -1.14 0.00 -2.02; Ti 0.47 2.10 -0.95; Ti 0.47 -2.10 -0.95; Ti -2.27 0.00 0.62; Ti 1.54 0.00 1.85; Si 2.24 0.00 -0.91; Si -0.48 -1.80 1.59; Si -0.48 1.80 1.59; Si -1.08 0.00 3.10; Si 2.81 -1.86 0.53; Si 2.81 1.86 0.53"}, "the highest saddle, in r²SCAN": {"on a hop in which": "the guest moves 2.44 Å", "guest's nearest atoms' distances, Å": {"Ti": [2.05, 2.3], "Si": [2.24, 2.3]}, "guest's Bader charge, e": -1.43, "guest's Bader volume, Å³": 19.0, "guest's moment, μB": 0.0, "relaxation volume, Å³": 23.1, "atoms around the guest (x y z from it, Å)": "Ti -1.47 -1.14 -0.86; Si 0.70 1.20 -1.75; Ti 1.65 1.21 1.05; Si 0.01 -0.77 2.16; Si -2.72 1.06 -0.50; Ti -1.88 1.04 2.08; Ti 2.42 -0.73 -1.63; Ti 1.42 -2.52 0.87; Ti -0.89 2.88 -0.42; Si 0.55 -2.55 -1.57; Si -0.02 -0.75 -3.07"}, "path": {"about": "Energies here are r²SCAN's with the quicker settings, over form A, which is the lowest with the final ones. These hops can be repeated without end, and each round advances the guest by 1.82 Å along [0 1 0] on average.", "forms": {"A": {"energy, eV": 0.0, "form": "The guest lies off the sites, 1.99 Å from the nearest."}}, "hops": [{"from": "A", "to": "A", "in which": "the guest moves 2.44 Å", "top, eV": 1.26}]}, "run_times": ["r²SCAN relaxation of the perfect supercell, in our DFT code (96 atoms): 67 s on 16 vCPUs (AMD EPYC).", "r²SCAN single points at the full cutoff, on the fine mesh with a search for lower electronic states, and on the coarse mesh, in our DFT code, 4 runs (96 to 97 atoms): 27 to 36 s each on one H100.", "single points in PBEsol, RPBE, optB86b-vdW, in our DFT code, 2 runs (96 to 97 atoms): 12 to 16 s each on one H100.", "relaxations of a reference crystal or molecule in each functional, in our DFT code, 8 runs (2 to 8 atoms): 6 to 63 s each on 8 vCPUs (AMD EPYC).", "a search for forms and paths with the learned potential PET-MAD-S 1.6, which only proposes structures (97 atoms): 1,164 s on 8 vCPUs (AMD EPYC).", "a stretch of the search for the lowest path, which is many r²SCAN relaxations and elastic bands, in our DFT code (97 atoms): 158 s on one H100."]}